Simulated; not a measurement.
{"formula": "Sr3NiAs2", "space_group": "Pnma", "property": "orbital make-up of the electronic states", "method": {"name": "r²SCAN+rVV10, with Löwdin's projections of the states", "program": "our DFT code", "known_error": "In our tests on 61 crystals, our DFT code and VASP agreed within 0.05 eV on a centre and 1 point on a share nine times in ten, but another choice of orbitals often changes a share by 10 to 60% of itself, and typically moves a centre by 0.1 eV, or by 0.3 for an early metal's d and 0.7 for a metal's p."}, "notes": ["Our DFT code projects the states on free atoms' orbitals, made orthogonal by Löwdin's method, and our own script averages over energy, so counts and shares are approximate.", "A shell's centre is the mean energy of the middle 80% of its filled states, over all its element's atoms, and its marks are the means around their 10% and 90% points. Its count includes its share of the bonds, so a formally empty shell has one too.", "Energies are from the Fermi level, and states are counted down to −12 eV, or −17 for As 4s and As 4p. A shell may have gaps between its marks, so its centre is a mean and needn't be a level. Weight in a distant band can pull a mark far out, and the centre too.", "Densities of states are of both spins, and are converged to about 5%, except beside narrow peaks and in dips. Those at the Fermi level are averaged over about 0.1 eV, so beside a steep edge they take in its tail.", "The rest of the states lies in shells that aren't named, such as most elements' outer s, or in no orbital, as between the atoms. Most metals' empty p shells aren't projected on, so their neighbours' counts and shares take in part of that weight.", "The empty d shell of Sr is projected on for the shares, and not for the counts.", "The d shell of Sr is wide enough to take in part of the neighbours' states, so its weight at the Fermi level can be too high."], "caution": "The crystal's structure or ground state is in some doubt; see the notes after the results.", "structure": {"cell": {"a": 11.997, "b": 4.366, "c": 12.086}, "sites": [["Sr", "4c", 0.0593, 0.25, 0.1241], ["Sr", "4c", 0.2125, 0.25, 0.8029], ["Sr", "4c", 0.3817, 0.25, 0.0537], ["Ni", "4c", 0.1269, 0.25, 0.363], ["As", "4c", 0.2995, 0.25, 0.4851], ["As", "4c", 0.4694, 0.25, 0.8151]], "relaxed_in": "r²SCAN+rVV10", "starting_structure": "a guess, made by putting other elements into a known structure and scaling its cell"}, "values": {"filled_shells": {"Ni 3d": {"electrons_per_atom": 9.1, "centre_eV": -1.34, "lower_mark_eV": -2.7, "upper_mark_eV": -0.6}, "As 4s": {"electrons_per_atom": 1.8, "centre_eV": -10.68, "lower_mark_eV": -11.0, "upper_mark_eV": -9.5}, "As 4p": {"electrons_per_atom": 4.7, "centre_eV": -2.69, "lower_mark_eV": -4.0, "upper_mark_eV": -1.1}}, "states_at_the_fermi_level_per_eV_per_atom": 0.077, "mean_states_per_eV_per_atom_in_ranges_from_the_fermi_level": {"−1.5 to 0 eV": 0.89, "−0.3 to 0 eV": 0.23, "0 to 0.3 eV": 0.34, "0 to 1.5 eV": 0.52}, "shares_at_the_fermi_level_percent": {"Sr 4d": 38, "Ni 3d": 31, "As 4p": 17, "As 4s": 1, "the rest": 13}, "states_at_the_fermi_level_per_eV_per_atom_of_its_element": {"Sr 4d": 0.059, "Ni 3d": 0.15, "As 4s": 0.002, "As 4p": 0.039}}, "ground_state": {"method": "r²SCAN+rVV10", "program": "our DFT code", "energy_above_hull_meV_per_atom": 120, "magnetic_order": "none"}, "notes_on_the_results": {"notes": ["Within 1.5 eV of the Fermi level the density of states, per eV and atom and averaged over about 0.1 eV, is highest (1.85) at −1.05 eV. It stays above half of that from −1.68 to −0.73 eV, which reaches beyond those 1.5 eV. Within 1.5 eV of the Fermi level it is lowest (0.077) at the Fermi level.", "The remaining notes are on the crystal's structure and ground state.", "The ground state's bands, in r²SCAN+rVV10, touch or overlap only slightly, and that functional can close a real gap."]}, "run_times": {"this_property": ["Our DFT code, r²SCAN+rVV10 single point with density of states, 2 runs (24 atoms, 72 k-points, 540-point k-mesh for the density of states): 3.8 to 5.7 min each on 16 vCPUs (Intel Xeon).", "Of these, the runs added for the analysis of the shells (methods run: r²SCAN+rVV10) used 61 vCPU-minutes.", "Of these, the runs added for the analysis of the Fermi level (methods run: r²SCAN+rVV10) used 91 vCPU-minutes.", "A calculation may also rest on runs that weren't added for it."]}}